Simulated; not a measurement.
{"series": "On InF₃(01-12), one In atom takes one THF after another", "what_changes": "their number", "about": "These values are gathered from the members' own records, and the series may have further members that aren't given here. A pair of members is compared in the methods that have both. The methods disagree on it if two put it in opposite orders, each by more than any stated margin, and it's otherwise too close to tell if one is within that margin. Signs are counted likewise. A percentage is null where the mean size is within the margin. Agreement between methods doesn't show that they're right.", "quantities": [{"quantity": "the energy of the whole removal from this site, in eV", "methods_and_checks": ["A model of a step in thermal atomic layer etching. Materials and reagents are varied systematically, so this pair needn't be a known or workable etch. Each value is the energy of its equation's right side less the left, so a large positive one is a very unfavourable step. What isn't in square brackets is a gas. Each gas is the one written molecule, though some would condense or form dimers, as those of Al and Ga do strongly. Plane-wave PAW DFT, with no zero-point terms. Learned potentials proposed the structures, r²SCAN+rVV10 converged them, and any other method is a single point on those. RPBE has no dispersion term, so can put a state that dispersion binds, as it does a large adsorbed molecule, far too high. This sort of step hasn't been checked against measurements on surfaces. With two or more ligands on the atom, one search alone can miss a far lower form. "], "members": [{"member": "1", "note": "[surface] + THF → [vacancy] + InF₃(THF).", "r²SCAN+rVV10": 3.45, "HSE06-D3(BJ)": 3.12, "rev-vdW-DF2": 2.63, "RPBE": 1.63, "ωB97M-V": 3.3}, {"member": "2", "note": "[surface] + 2 THF → [vacancy] + InF₃(THF)₂.", "r²SCAN+rVV10": 2.39, "HSE06-D3(BJ)": 2.25, "rev-vdW-DF2": 1.77, "RPBE": 1.26, "ωB97M-V": 2.3}], "agreement": {"margin": 0.03, "all methods but RPBE": {"on_each_member's_sign": {"agree": 2, "disagree": 0}, "on_each_pair's_order": {"agree": 1, "disagree": 0}}, "all methods": {"on_each_member's_sign": {"agree": 2, "disagree": 0}, "on_each_pair's_order": {"agree": 1, "disagree": 0}}, "HSE06-D3(BJ) against r²SCAN+rVV10": {"on_each_member's_sign": {"agree": 2, "disagree": 0}, "on_each_pair's_order": {"agree": 1, "disagree": 0}, "mean_difference": -0.235, "mean_absolute_difference_as_percent_of_the_mean_size": 8.0, "mean_absolute_difference_in_changes_between_members_as_percent_of_their_mean_size": 17.9}, "rev-vdW-DF2 against r²SCAN+rVV10": {"on_each_member's_sign": {"agree": 2, "disagree": 0}, "on_each_pair's_order": {"agree": 1, "disagree": 0}, "mean_difference": -0.72, "mean_absolute_difference_as_percent_of_the_mean_size": 24.7, "mean_absolute_difference_in_changes_between_members_as_percent_of_their_mean_size": 18.9}, "ωB97M-V against r²SCAN+rVV10": {"on_each_member's_sign": {"agree": 2, "disagree": 0}, "on_each_pair's_order": {"agree": 1, "disagree": 0}, "mean_difference": -0.12, "mean_absolute_difference_as_percent_of_the_mean_size": 4.1, "mean_absolute_difference_in_changes_between_members_as_percent_of_their_mean_size": 5.7}, "RPBE against r²SCAN+rVV10": {"on_each_member's_sign": {"agree": 2, "disagree": 0}, "on_each_pair's_order": {"agree": 1, "disagree": 0}, "mean_difference": -1.48, "mean_absolute_difference_as_percent_of_the_mean_size": 50.5, "mean_absolute_difference_in_changes_between_members_as_percent_of_their_mean_size": 65.1}}}, {"quantity": "the energy of the whole removal from the bulk crystal, in eV", "methods_and_checks": ["A model of a step in thermal atomic layer etching. Materials and reagents are varied systematically, so this pair needn't be a known or workable etch. Each value is the energy of its equation's right side less the left, so a large positive one is a very unfavourable step. What isn't in square brackets is a gas. Each gas is the one written molecule, though some would condense or form dimers, as those of Al and Ga do strongly. Plane-wave PAW DFT, with no zero-point terms. Learned potentials proposed the structures, r²SCAN+rVV10 converged them, and any other method is a single point on those. RPBE has no dispersion term, so can put a state that dispersion binds, as it does a large adsorbed molecule, far too high. This sort of step hasn't been checked against measurements on surfaces. With two or more ligands on the atom, one search alone can miss a far lower form. "], "members": [{"member": "1", "note": "[In's share of the crystal] + THF → InF₃(THF).", "r²SCAN+rVV10": 2.26, "HSE06-D3(BJ)": 2.04, "rev-vdW-DF2": 1.72, "RPBE": 1.08, "ωB97M-V": 2.13}, {"member": "2", "note": "[In's share of the crystal] + 2 THF → InF₃(THF)₂.", "r²SCAN+rVV10": 1.2, "HSE06-D3(BJ)": 1.17, "rev-vdW-DF2": 0.86, "RPBE": 0.71, "ωB97M-V": 1.13}], "agreement": {"margin": 0.03, "all methods but RPBE": {"on_each_member's_sign": {"agree": 2, "disagree": 0}, "on_each_pair's_order": {"agree": 1, "disagree": 0}}, "all methods": {"on_each_member's_sign": {"agree": 2, "disagree": 0}, "on_each_pair's_order": {"agree": 1, "disagree": 0}}, "HSE06-D3(BJ) against r²SCAN+rVV10": {"on_each_member's_sign": {"agree": 2, "disagree": 0}, "on_each_pair's_order": {"agree": 1, "disagree": 0}, "mean_difference": -0.125, "mean_absolute_difference_as_percent_of_the_mean_size": 7.2, "mean_absolute_difference_in_changes_between_members_as_percent_of_their_mean_size": 17.9}, "rev-vdW-DF2 against r²SCAN+rVV10": {"on_each_member's_sign": {"agree": 2, "disagree": 0}, "on_each_pair's_order": {"agree": 1, "disagree": 0}, "mean_difference": -0.44, "mean_absolute_difference_as_percent_of_the_mean_size": 25.4, "mean_absolute_difference_in_changes_between_members_as_percent_of_their_mean_size": 18.9}, "ωB97M-V against r²SCAN+rVV10": {"on_each_member's_sign": {"agree": 2, "disagree": 0}, "on_each_pair's_order": {"agree": 1, "disagree": 0}, "mean_difference": -0.1, "mean_absolute_difference_as_percent_of_the_mean_size": 5.8, "mean_absolute_difference_in_changes_between_members_as_percent_of_their_mean_size": 5.7}, "RPBE against r²SCAN+rVV10": {"on_each_member's_sign": {"agree": 2, "disagree": 0}, "on_each_pair's_order": {"agree": 1, "disagree": 0}, "mean_difference": -0.835, "mean_absolute_difference_as_percent_of_the_mean_size": 48.3, "mean_absolute_difference_in_changes_between_members_as_percent_of_their_mean_size": 65.1}}}]}